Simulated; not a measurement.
{"property": "segregation of a dopant, solute or vacancy to a planar fault", "host": "Mo", "host_structure": "bcc", "fault": "coherent twin boundary on (1 1 2)", "guest": "Se on a site of Mo", "series": ["Guests on sites of Mo at the coherent twin boundary on (1 1 2) in bcc Mo"], "definition": "A segregation energy is that of the cell with the guest at a site, less that with it at the reference, 9.0 Å from the fault's middle. A negative one means that the fault binds the guest. The crystal is mirrored across the boundary.", "method": "r²SCAN in our DFT code, with plane waves and PAW, in a fixed periodic cell of 168 sites, in which the faults lie 18 Å apart and the guest 8.9 Å from its images. The learned potential PET-MAD, which knows no charge, relaxed 15 starts, with the guest or its neighbours pushed off each site. r²SCAN relaxed every atom, from each ideal site, keeping each start's symmetry, with each grain's centre held sideways, and also the joint centre of the two twin planes. The plane waves faded out smoothly about a cutoff of 450 eV, with Gaussian smearing of 0.2 eV, and energies are taken to zero width. It was relaxed on 4×4×1 k-points, and its energy is on 7×7×2. Our DFT code's search for lower electronic states ran on each final structure, on the coarser mesh, and included magnetic ones. PBEsol and RPBE repeated the main sites as single points on r²SCAN's structures, at 300 and 300 eV. The structures were scaled by 0.993 for PBEsol and 1.008 for RPBE, which brings the pure host to that functional's own volume. There is no spin–orbit coupling, and no vibration or temperature. Neighbours are listed out to 3.33 Å, or to 1.22 times the nearest one's distance if that is more.", "known_errors": "These segregation energies haven't been checked against measurements. Wider or longer cells, or denser k-meshes, moved the energies of ten substitutional solutes in nonmagnetic elemental metals by 0.005 eV (5%) on average, and at most by 0.02. Larger cells weren't tried in compounds. A search with three times the starts and no symmetry changed one of 13 cases drawn at random, none of them an interstitial, by over 0.01 eV. That was Ni in TiN, by 0.06, which can leave its site in several directions. A metal's expansion is an estimate, corrected by the finer mesh's stress and a guessed stiffness, and can differ by 0.05 Å from its relaxed structure's.", "segregation_energy_on_the_site_nearest_the_fault's_middle_eV": {"r2SCAN": -0.276, "PBEsol": -0.221, "RPBE": -0.233}, "agreement": "The methods agree on the sign. They span 0.055, or 23% of their mean size.", "lowest_site_near_the_fault": {"height_ang": -1.36, "segregation_energy_eV": {"r2SCAN": -0.525, "PBEsol": -0.427, "RPBE": -0.438}}, "sites": [{"height_ang": 0.0, "segregation_energy_eV": {"r2SCAN": -0.276, "PBEsol": -0.221, "RPBE": -0.233}, "r2SCAN": {"without_the_guest": {"neighbours_ang": "2 Mo at 2.729, 2 Mo at 2.762, 4 Mo at 2.767, 4 Mo at 3.171, 2 Mo at 3.186", "bader_charge_e": 0.0}, "neighbours_ang": "1 Mo at 2.720, 2 Mo at 2.725, 1 Mo at 2.749, 4 Mo at 2.773, 4 Mo at 3.204, 2 Mo at 3.229", "move_off_the_site_ang": 0.0, "bader_charge_e": -0.9, "segregation_on_the_coarser_mesh_eV": -0.253}}, {"height_ang": -1.36, "segregation_energy_eV": {"r2SCAN": -0.525, "PBEsol": -0.427, "RPBE": -0.438}, "r2SCAN": {"without_the_guest": {"neighbours_ang": "1 Mo at 2.698, 3 Mo at 2.711, 2 Mo at 2.729, 2 Mo at 2.767, 1 Mo at 3.130, 2 Mo at 3.143, 2 Mo at 3.171", "bader_charge_e": -0.02}, "neighbours_ang": "1 Mo at 2.673, 1 Mo at 2.686, 3 Mo at 2.696, 1 Mo at 2.786, 2 Mo at 2.812, 1 Mo at 3.118, 2 Mo at 3.150, 2 Mo at 3.231", "move_off_the_site_ang": 0.04, "bader_charge_e": -0.9, "segregation_on_the_coarser_mesh_eV": -0.539}}, {"height_ang": -2.61, "segregation_energy_eV": {"r2SCAN": -0.064}, "r2SCAN": {"without_the_guest": {"neighbours_ang": "2 Mo at 2.711, 1 Mo at 2.719, 2 Mo at 2.729, 2 Mo at 2.734, 1 Mo at 2.762, 4 Mo at 3.143, 1 Mo at 3.150, 1 Mo at 3.186", "bader_charge_e": 0.01}, "neighbours_ang": "2 Mo at 2.697, 1 Mo at 2.725, 1 Mo at 2.733, 1 Mo at 2.756, 2 Mo at 2.782, 1 Mo at 2.789, 2 Mo at 3.160, 2 Mo at 3.174, 1 Mo at 3.193, 1 Mo at 3.232", "move_off_the_site_ang": 0.04, "bader_charge_e": -0.89, "segregation_on_the_coarser_mesh_eV": -0.051}}, {"height_ang": -7.75, "segregation_energy_eV": {"r2SCAN": 0.016}, "r2SCAN": {"without_the_guest": {"neighbours_ang": "7 Mo at 2.728, 1 Mo at 2.735, 6 Mo at 3.150", "bader_charge_e": 0.0}, "neighbours_ang": "1 Mo at 2.732, 4 Mo at 2.744, 3 Mo at 2.755, 3 Mo at 3.164, 2 Mo at 3.175, 1 Mo at 3.181", "move_off_the_site_ang": 0.01, "bader_charge_e": -0.89, "segregation_on_the_coarser_mesh_eV": 0.027}}, {"height_ang": -9.04, "role": "the reference", "stands_at_eV": 0.0, "r2SCAN": {"without_the_guest": {"neighbours_ang": "8 Mo at 2.728, 6 Mo at 3.150", "bader_charge_e": 0.0}, "neighbours_ang": "4 Mo at 2.742, 4 Mo at 2.751, 6 Mo at 3.171", "move_off_the_site_ang": 0.0, "bader_charge_e": -0.89}}], "relaxation_volume_at_the_reference_from_the_cell's_pressure_r2SCAN_ang3": -0.5, "clean_fault_r2SCAN": {"energy_mJ_per_m2": 637, "expansion_along_the_normal_ang": 0.07, "volume_for_each_site_ang3": 15.7}, "perfect_crystal_r2SCAN": {"space_group": "Im-3m (229)", "unstrained_cell_to_which_the_indices_refer": {"a_ang": 3.151, "b_ang": 3.151, "c_ang": 3.151, "alpha": 90.0, "beta": 90.0, "gamma": 90.0}, "bulk_modulus_at_fixed_shape_and_sites_GPa": 272}, "structures_r2SCAN": {"about": "The atoms are those nearest the guest, in Å from it, with z along the fault's normal.", "cell_ang": [[0.0, -8.912, 0.0], [8.186, 4.456, 0.0], [0.0, 0.0, 36.151]], "at_a_height_of_0.0_ang": ["Se 0.000 0.000 0.000", "Mo 2.720 0.000 0.000", "Mo -0.885 0.000 -2.577", "Mo -0.885 0.000 2.577", "Mo -2.749 0.000 0.000", "Mo 0.916 -2.232 -1.369", "Mo 0.916 -2.232 1.369", "Mo 0.916 2.232 -1.369", "Mo 0.916 2.232 1.369", "Mo -1.833 2.254 -1.351", "Mo -1.833 2.254 1.351", "Mo -1.833 -2.254 -1.351", "Mo -1.833 -2.254 1.351", "Mo 1.846 0.000 -2.649", "Mo 1.846 0.000 2.649", "Mo -0.010 -4.456 0.000", "Mo -3.634 0.000 -2.606", "Mo -3.634 0.000 2.606", "Mo 3.643 -2.223 -1.354", "Mo 3.643 -2.223 1.354", "Mo 3.643 2.223 -1.354", "Mo 3.643 2.223 1.354", "Mo 0.020 -2.232 -3.896", "Mo 0.020 -2.232 3.896", "Mo 0.020 2.232 -3.896", "Mo 0.020 2.232 3.896"], "at_the_reference": ["Se 0.000 0.000 0.000", "Mo -0.910 0.000 -2.584", "Mo 0.910 0.000 2.584", "Mo 2.743 0.000 0.000", "Mo -2.743 0.000 0.000", "Mo -0.919 2.248 1.292", "Mo 0.919 2.248 -1.292", "Mo -0.919 -2.248 1.292", "Mo 0.919 -2.248 -1.292", "Mo -1.833 2.240 -1.293", "Mo 1.833 2.240 1.293", "Mo -1.833 -2.240 -1.293", "Mo 1.833 -2.240 1.293", "Mo -1.836 0.000 2.589", "Mo 1.836 0.000 -2.589", "Mo -3.634 -2.228 1.286", "Mo 3.634 2.228 -1.286", "Mo -3.634 2.228 1.286", "Mo 3.634 -2.228 -1.286", "Mo 0.000 -4.456 0.000", "Mo 3.642 0.000 2.569", "Mo -3.642 0.000 -2.569", "Mo -0.001 2.232 3.859", "Mo 0.001 2.232 -3.859", "Mo -0.001 -2.232 3.859", "Mo 0.001 -2.232 -3.859"]}, "notes_on_the_results": {"doubts": ["r²SCAN in VASP gave no result, as its run crashed, or ran out of time or memory."]}, "run_times": ["r²SCAN relaxation of the perfect crystal, in our DFT code (1 atoms): 13 s on 8 vCPUs (AMD EPYC).", "a search of a boundary's structures on the learned potential PET-MAD (28 atoms): 36 s on 16 vCPUs (Intel Xeon).", "r²SCAN relaxation of a fault, with single points of it and of the perfect crystal, in our DFT code, in which at least one calculation stopped for want of memory (28 atoms): 1,728 s on 16 vCPUs (AMD EPYC).", "a search of a guest's sites and forms on the learned potential PET-MAD (168 atoms): 92 s on 16 vCPUs (AMD EPYC).", "r²SCAN runs of the wide cell without a guest, in our DFT code, 2 runs (168 atoms): 210 to 1,948 s each on 16 vCPUs (AMD EPYC).", "r²SCAN relaxation and single point of a guest at one site, in our DFT code, 5 runs (168 atoms): 2,094 to 2,371 s each on 32 vCPUs (AMD EPYC).", "PBEsol search for the perfect crystal's volume, in our DFT code (1 atoms): 5 s on 8 vCPUs (AMD EPYC).", "PBEsol single points on r²SCAN's structures, in our DFT code, 3 runs (168 atoms): 1,401 to 1,522 s each on 16 vCPUs (AMD EPYC).", "RPBE search for the perfect crystal's volume, in our DFT code (1 atoms): 6 s on 8 vCPUs (AMD EPYC).", "RPBE single points on r²SCAN's structures, in our DFT code, 3 runs (168 atoms): 1,156 to 1,450 s each on 16 vCPUs (AMD EPYC)."]}